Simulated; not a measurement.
{"subject": "The ideal tensile strength of the Σ3 (111)[1-10] symmetric tilt boundary of Mo (bcc)", "series": ["Tensile strength of grain boundaries in Mo (bcc): symmetric tilt about [1-10]", "Tensile strength of grain boundaries in Mo (bcc): symmetric tilt about [11-2]", "Tensile strength of grain boundaries in Mo (bcc): twist on (111)", "Tensile strength of grain boundaries in Mo (bcc): the misorientation of the (111) twin, on other planes through [1-10]", "Tensile strength of the Σ3 (111)[1-10] symmetric tilt boundary in bcc crystals"], "method": "Plane-wave PAW DFT in VASP 6.6.1 (our patched build, which its runs name), at 0 K, without vibrations or spin–orbit coupling. A periodic bicrystal is stretched along its boundaries' normal, with its width held at the bulk's and no shear strain, and its atoms are relaxed at each step. The strength is the highest normal stress on that path. r²SCAN, PBEsol and RPBE each have a path of their own, on their own lattice and with their own random shaking. The cell is too small for a crack or a dislocation to start locally, so this is an ideal strength, far above a real one. The cell has 30 sites, is 4.5 Å across at its narrowest, and has two equivalent boundaries about 14 Å apart. Their starting form was proposed by a search on potentials, relaxed by DFT in our DFT code, and scaled to VASP's lattice. Strains count from that clean cell's height. The steps are of 3% strain, until the stress has fallen by a fifth, or for three steps after its highest. Two more, of 1.5% and 0.75%, then start from the highest point so far. Each step's start is shaken by 0.02 Å, and relaxed without symmetry, by an optimiser of ours, to 0.008 eV/Å, or until its stress is 30% under the highest. So a stress that is marked as not fully relaxed shows only where we stopped, and might have fallen to nothing. No test for saddles follows, and the highest point usually lies slightly past an instability. The perfect crystal is stretched along the same direction, but unshaken and in its smallest cell, so no slip or longer wave can lower its strength. The datasets are Mo_sv, the cutoff is 450 eV, and the Gaussian smearing is 0.15 eV. The bicrystal's mesh is 7×7×1. Stresses are corrected for the basis's own (Pulay) stress, which was found from the bulk's energies, and is +0.2 GPa in r²SCAN. The k-points that are listed for the lattice's runs are counted before the crystal's symmetry reduced them. The paths have no spin. r²SCAN's highest point is also solved from a start with parallel moments on its transition metals, though a rough first run in PBEsol can remove weak ones.", "known_errors": "In our tests, other shaking and a finer k-mesh changed 15 strengths of six boundaries by a median 2%, but one by over 10% (Cu with Bi), and moved Cu's stresses before the peak by up to 9% of its strength, and Al's by about 5%. Merely rerunning an Ir boundary that rearranges changed its strength by up to 12%. Doubling the cell's narrow side lowered the strength of Mo's Σ5 (310) by 11%, and made the Σ3 (111) of Mo and W give way sooner too, but didn't change that of NiAl's Σ5 (310). A second code, our DFT code, with the unstretched cell's height and shear relaxed, gave seven r²SCAN strengths from 5% lower to 0.5% higher. ", "lab_check": "Ideal strengths of grain boundaries have no lab check, as real ones fail from flaws at far lower stresses.", "the_perfect_crystal": {"strain_percent_and_stress_GPa": {"r²SCAN": [[0.0, -0.1], [3.0, 10.9], [6.0, 19.4], [9.0, 25.8], [12.0, 30.9], [15.0, 34.9], [18.0, 38.2], [21.0, 40.7], [24.0, 42.6], [27.0, 44.2], [30.0, 45.1], [33.0, 45.2], [33.75, 45.2], [34.5, 45.1], [36.0, 44.9], [39.0, 44.6], [42.0, 44.5]], "PBEsol": [[0.0, -0.2], [3.0, 11.2], [6.0, 20.1], [9.0, 26.4], [12.0, 31.7], [15.0, 36.0], [18.0, 39.3], [21.0, 41.7], [24.0, 43.7], [27.0, 45.2], [30.0, 45.9], [31.5, 45.9], [32.25, 45.9], [33.0, 45.8], [36.0, 45.5], [39.0, 45.5]], "RPBE": [[0.0, -0.2], [3.0, 10.0], [6.0, 17.8], [9.0, 23.5], [12.0, 28.1], [15.0, 31.8], [18.0, 34.7], [21.0, 36.8], [24.0, 38.4], [27.0, 39.7], [30.0, 40.3], [31.5, 40.3], [32.25, 40.2], [33.0, 40.2], [36.0, 39.9], [39.0, 39.8]]}, "strength_GPa": {"r²SCAN": 45.2, "PBEsol": 45.9, "RPBE": 40.3}, "r²SCAN_at_the_highest_stress": {"mean_sideways_stress_GPa": 30.7, "shear_stress_on_the_plane_GPa": 0.0}}, "the_boundary": {"strain_percent_and_stress_GPa": {"r²SCAN": [[0.0, -0.2], [3.0, 8.7], [6.0, 16.4], [9.0, 22.6], [12.0, 27.7], [15.0, 31.9], [18.0, 35.0], [21.0, 37.6], [21.75, 38.1], [22.5, 25.2, "not fully relaxed"], [24.0, 24.1, "not fully relaxed"]], "PBEsol": [[0.0, -0.6], [3.0, 9.4], [6.0, 17.3], [9.0, 23.7], [12.0, 28.9], [15.0, 33.1], [18.0, 36.3], [21.0, 38.6], [22.5, 39.5], [23.25, 27.5, "not fully relaxed"], [24.0, 25.2, "not fully relaxed"]], "RPBE": [[0.0, -0.8], [3.0, 7.9], [6.0, 15.0], [9.0, 20.7], [12.0, 25.3], [15.0, 29.1], [18.0, 31.9], [21.0, 33.9], [21.75, 22.1, "not fully relaxed"], [22.5, 23.5, "not fully relaxed"], [24.0, 22.9, "not fully relaxed"]]}, "strength_GPa": {"r²SCAN": 38.1, "PBEsol": 39.5, "RPBE": 33.9}, "r²SCAN_at_the_highest_stress": {"mean_sideways_stress_GPa": 26.0, "shear_stress_on_the_plane_GPa": 0.0}, "r²SCAN_structures": {"most_stretched_bond": {"atoms": "Mo–Mo", "length_A": {"at_0_percent": 2.86, "at_the_highest_stress": 3.7}, "its_nearer_atom_from_a_boundary_A": 0.0}, "roomiest_hole": {"at_0_percent": {"radius_to_the_nearest_nucleus_A": 2.1, "that_atom's_first_distance_from_a_boundary_A": 2}, "at_the_highest_stress": {"radius_to_the_nearest_nucleus_A": 2.5, "that_atom's_first_distance_from_a_boundary_A": 0}, "at_24_percent_not_fully_relaxed": {"radius_to_the_nearest_nucleus_A": 3.3, "that_atom's_first_distance_from_a_boundary_A": 0}}, "largest_sideways_slip_between_neighbours_A": {"at_the_highest_stress": 0.3, "at_24_percent_not_fully_relaxed": 0.3}}}, "result": {"strength_GPa": {"r²SCAN": 38.1, "PBEsol": 39.5, "RPBE": 33.9}, "change_from_the_perfect_crystal_percent": {"r²SCAN": -15.8, "PBEsol": -13.9, "RPBE": -15.8}, "agreement": "The methods span 14% of the highest strength. In r²SCAN, PBEsol and RPBE it's weaker than the perfect crystal."}, "structure": {"about": "The bicrystal at its highest stress, relaxed in r²SCAN, in Cartesian Å. Its boundaries began near 0.5 and 0.0 of its height.", "cell": [[4.462, 0.0, 0.0], [2.231, 3.864, 0.0], [0.0, 0.0, 33.908]], "atoms": ["Mo 3.33 1.91 0.00", "Mo 1.12 0.64 1.46", "Mo 5.58 3.22 2.60", "Mo 3.35 1.93 3.68", "Mo 1.12 0.64 4.72", "Mo 5.58 3.22 5.81", "Mo 3.35 1.93 6.86", "Mo 1.12 0.64 7.96", "Mo 5.58 3.22 9.02", "Mo 3.35 1.93 10.12", "Mo 1.12 0.64 11.16", "Mo 5.58 3.22 12.25", "Mo 3.35 1.93 13.30", "Mo 1.12 0.64 14.38", "Mo 5.58 3.22 15.52", "Mo 3.35 1.93 16.94", "Mo 5.58 3.22 18.42", "Mo 1.12 0.64 19.55", "Mo 3.35 1.93 20.64", "Mo 5.58 3.22 21.68", "Mo 1.12 0.64 22.77", "Mo 3.35 1.93 23.81", "Mo 5.58 3.22 24.92", "Mo 1.12 0.64 25.97", "Mo 3.35 1.93 27.07", "Mo 5.58 3.21 28.12", "Mo 1.12 0.64 29.21", "Mo 3.35 1.93 30.25", "Mo 5.58 3.22 31.33", "Mo 1.12 0.64 32.47"]}, "run_times": ["r²SCAN stresses of the perfect crystal, for its lattice, in VASP (1 atoms): 109 s on 16 vCPUs (AMD EPYC).", "PBEsol stresses of the perfect crystal, for its lattice, in VASP (1 atoms): 48 s on 16 vCPUs (AMD EPYC).", "RPBE stresses of the perfect crystal, for its lattice, in VASP (1 atoms): 51 s on 16 vCPUs (AMD EPYC).", "r²SCAN relaxation in VASP, 11 runs (30 atoms): 820 to 3,585 s each on 32 vCPUs (AMD EPYC, Intel Xeon).", "r²SCAN single point from other starting moments in VASP (30 atoms): 1,262 s on 32 vCPUs (AMD EPYC).", "PBEsol relaxation in VASP, 11 runs (30 atoms): 503 to 2,017 s each on 32 vCPUs (AMD EPYC, Intel Xeon).", "RPBE relaxation in VASP, 11 runs (30 atoms): 385 to 2,738 s each on 32 vCPUs (AMD EPYC, Intel Xeon).", "r²SCAN relaxation in VASP, 17 runs (1 atoms): 81 to 166 s each on 16 vCPUs (AMD EPYC, Intel Xeon).", "r²SCAN single point from other starting moments in VASP (1 atoms): 209 s on 16 vCPUs (AMD EPYC).", "PBEsol relaxation in VASP, 16 runs (1 atoms): 26 to 65 s each on 16 vCPUs (AMD EPYC, Intel Xeon).", "RPBE relaxation in VASP, 16 runs (1 atoms): 33 to 75 s each on 16 vCPUs (AMD EPYC, Intel Xeon)."]}